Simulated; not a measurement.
{"subject": "Diffusion of Pt along the coincidence interface of Cu(111) with Ta-terminated WC-type TaN(0001)", "series": ["Solutes and the host's own atoms diffusing along the coincidence interface of Cu(111) with Ta-terminated WC-type TaN(0001), in which the moving element changes", "Diffusion of Pt along interfaces of Cu (fcc), in which the liner or cap changes"], "method": "Plane-wave PAW r²SCAN, at a cutoff of 570 eV, with no spin–orbit coupling, zero-point energy, tunnelling or entropy. The periodic cell has 147 sites and one defect, 8.8 Å from its images. Its size is fixed, as are the atoms at its second interface, 14.7 Å away through the Cu and 11.0 Å on the other side. The perfect crystal's cell has 108 sites, and meshes that are about as dense. A learned potential proposed the defect's forms and the hops between them, some of several atoms at once, from 4.5 Å into the Cu, where heights are negative, to 1.0 Å beyond the interface. The guest wasn't tried on the sites of the TaN or inside that, where it may lie lower. An optimiser of ours then relaxed on r²SCAN's forces the forms that might be lowest, and the forms and saddles of the lowest routes, aiming at 0.03 eV/Å, on 6 k-points and with a Gaussian smearing of 0.25 eV. Those runs had no spin. It passed by those of the host's hops that the potential, corrected by the case's DFT results, put about 0.3 eV or more under their route's top. Hops in which atoms pass from site to site in a ring round the cell were left out. Each relaxed hop was traced from end to end, in steps that move no atom by more than about 1 Å, so a short one may have no points but its ends and its top. No frequencies were calculated. Each energy is a single point on 33 k-points, with a search for lower electronic states, extrapolated from a smearing of 0.15 eV. There the program solves a few k-points and interpolates to the rest, and the search's trials take a coarser mesh. The other methods are such single points on r²SCAN's deciding structures, on 33 k-points, scaled to their own volume of Cu: PBEsol (480 eV, lengths × 0.9964) and RPBE (480 eV, lengths × 1.0269). Lengths, charges and moments are r²SCAN's. A route is a chain of hops that carries Pt on without end, at least partly along the named direction, and its migration barrier is its highest point over that defect's lowest form. A guest and its vacancy or extra atom travel together, within about half the cell's width, so routes on which they part are left out. Each activation energy counts from the lowest state in its own cell, so where the interface binds the mover it can have a higher one than the crystal and still carry more. An activation energy adds the cost of forming that defect from the lowest state of Pt in the same cell, with the host's atoms taken from or given to the perfect crystal.", "known_errors": "In random cases without a gap, a second search, twice as hard and on another potential, changed the easiest direction's value by 0.03 eV on average (2% of the mean value), and by over 0.1 eV in 4 of 32, and the other direction's by 0.02 eV on average (1% of the mean value), and by over 0.1 eV in 3 of 32. In tests, mostly of metals' grain boundaries, a new search in a cell of about twice the area changed the easiest direction's value by 0.15 eV on average (8% of the mean value), and by over 0.1 eV in 7 of 12, and the other direction's by 0.13 eV on average (6% of the mean value), and by over 0.1 eV in 3 of 11. One ordered boundary or interface at 0 K isn't a real one, which is more disordered and has many routes.", "lab_check": "This sort missed its lab check, of activation energies along wires' interfaces. Differences between liners or caps were off by 0.39 eV, or 128% of their measured size. Real liners and caps are often amorphous, and ours are crystals.", "clean_interface": {"method": "r²SCAN", "surface_cells_of_wire_and_partner": [4, 3], "angle_between_their_shortest_lattice_vectors_deg": 30.0, "wire_strain_percent": 0, "partner_principal_strains_percent": [-0.6, -0.6], "wire_thickness_A": 14.7, "partner_thickness_A": 11.0, "wire_atoms_in_a_full_layer": 12, "wire_atoms_added_at_the_interface": 0, "wires_outer_layers": [{"atoms": 12, "spacing_from_the_partners_first_layer_A": 2.31}], "pairs_across_the_interface": {"Cu-N": {"shortest_A": 3.84}, "Cu-Ta": {"shortest_A": 2.54, "within_3.62_A": {"pairs_per_nm2": 54.2, "mean_A": 2.9}}}, "work_of_separation_J_m2": 3.86, "work_of_parting_one_layer_within_the_wire_J_m2": 3.1, "found_by": "learned potentials' searches over translations and the number of the wire's atoms, with the lowest forms relaxed in r²SCAN. The orientation and termination were chosen, and the interface was kept sharp."}, "doubts": ["Some of these results are doubtful; see the notes after them."], "in_the_perfect_crystal": [{"defect": "Pt on a site", "searched": {"PET-MAD": {"starts": 5, "forms": 1}, "r²SCAN": {"forms": 1}}, "forms": [{"form": "A", "Pt": {"neighbours_A": {"Cu": [2.57, 2.57, 2.57, 2.57, 2.57, 2.57, 2.57, 2.57, 2.57, 2.57, 2.57, 2.58]}, "next_atom_beyond_those_A": 3.58, "Voronoi_volume_A3": 12.1, "from_the_nearest_Cu_site_A": 0.0, "Bader_charge_e": -0.74}, "over_the_lowest_form_eV": {"r²SCAN": 0.0}}], "lowest_form_over_the_lowest_state_of_Pt_here_eV": {"r²SCAN": 0.0, "PBEsol": 0.0, "RPBE": 0.0}}, {"defect": "Pt in place of Cu, with one Cu vacancy", "searched": {"PET-MAD": {"starts": 20, "forms": 6, "paths": 8}, "r²SCAN": {"forms": 6, "paths": 1}}, "forms": [{"form": "A", "Pt": {"neighbours_A": {"Cu": [2.56, 2.56, 2.57, 2.57, 2.57, 2.57, 2.57, 2.57, 2.58, 2.58, 2.58, 2.58]}, "next_atom_beyond_those_A": 3.58, "Voronoi_volume_A3": 12.0, "from_the_nearest_Cu_site_A": 0.02, "Bader_charge_e": -0.75}, "emptiest_Cu_site_before_it_was_emptied": {"neighbours_A": {"Cu": [2.53, 2.53, 2.53, 2.53, 2.53, 2.53, 2.53, 2.53, 2.53, 2.53, 2.53, 2.53]}, "next_atom_beyond_those_A": 3.58, "Voronoi_volume_A3": 11.4}, "nearest_atom_to_that_site_now_A": 2.5, "Pt_to_that_A": 3.56, "over_the_lowest_form_eV": {"r²SCAN": 0.0}}, {"form": "B", "Pt": {"neighbours_A": {"Cu": [2.54, 2.54, 2.54, 2.54, 2.56, 2.57, 2.59, 2.59, 2.59, 2.59, 2.6]}, "next_atom_beyond_those_A": 3.51, "Voronoi_volume_A3": 13.0, "from_the_nearest_Cu_site_A": 0.06, "Bader_charge_e": -0.71}, "emptiest_Cu_site_before_it_was_emptied": {"neighbours_A": {"Cu": [2.53, 2.53, 2.53, 2.53, 2.53, 2.53, 2.53, 2.53, 2.53, 2.53, 2.53, 2.53]}, "next_atom_beyond_those_A": 3.58, "Voronoi_volume_A3": 11.4}, "nearest_atom_to_that_site_now_A": 2.46, "Pt_to_that_A": 2.46, "over_the_lowest_form_eV": {"r²SCAN": 0.0}}, {"form": "C", "Pt": {"neighbours_A": {"Cu": [2.57, 2.57, 2.57, 2.57, 2.58, 2.58, 2.58, 2.58, 2.58, 2.58, 2.58, 2.58]}, "next_atom_beyond_those_A": 3.58, "Voronoi_volume_A3": 12.1, "from_the_nearest_Cu_site_A": 0.01, "Bader_charge_e": -0.74}, "emptiest_Cu_site_before_it_was_emptied": {"neighbours_A": {"Cu": [2.53, 2.53, 2.53, 2.53, 2.53, 2.53, 2.53, 2.53, 2.53, 2.53, 2.53, 2.53]}, "next_atom_beyond_those_A": 3.58, "Voronoi_volume_A3": 11.4}, "nearest_atom_to_that_site_now_A": 2.48, "Pt_to_that_A": 6.68, "over_the_lowest_form_eV": {"r²SCAN": 0.02}}, {"form": "D", "Pt": {"neighbours_A": {"Cu": [2.57, 2.57, 2.57, 2.57, 2.58, 2.58, 2.58, 2.58, 2.58, 2.58, 2.58, 2.58]}, "next_atom_beyond_those_A": 3.57, "Voronoi_volume_A3": 12.1, "from_the_nearest_Cu_site_A": 0.01, "Bader_charge_e": -0.74}, "emptiest_Cu_site_before_it_was_emptied": {"neighbours_A": {"Cu": [2.53, 2.53, 2.53, 2.53, 2.53, 2.53, 2.53, 2.53, 2.53, 2.53, 2.53, 2.53]}, "next_atom_beyond_those_A": 3.58, "Voronoi_volume_A3": 11.4}, "nearest_atom_to_that_site_now_A": 2.49, "Pt_to_that_A": 5.65, "over_the_lowest_form_eV": {"r²SCAN": 0.04}}], "lowest_form_over_the_lowest_state_of_Pt_here_eV": {"r²SCAN": 1.12, "PBEsol": 1.22, "RPBE": 0.96}, "main_hops": [{"hop": 1, "between_forms": ["B", "B"], "atoms_that_move_A": [["Pt", 2.4]], "Pt_at_the_top": {"neighbours_A": {"Cu": [2.43, 2.43, 2.43, 2.43, 2.72, 2.72, 2.72, 2.72]}, "next_atom_beyond_those_A": 3.3, "Voronoi_volume_A3": 15.0, "Bader_charge_e": -0.6}, "top_over_its_two_ends_eV": {"r²SCAN": [1.19, 1.19]}, "top_over_the_lowest_form_eV": {"r²SCAN": 1.19}}], "lowest_route_in_any_direction": {"hops_in_a_repeat": 5, "repeat_A": 2.53, "highest_hop": 1, "migration_barrier_eV": {"r²SCAN": 1.19, "PBEsol": 1.21, "RPBE": 1.09}}}, {"defect": "Pt as an interstitial, or on a site beside an interstitial Cu atom", "not_calculated": "The learned potential put this defect's forms, and any routes that it found, over 1 eV above another's."}], "at_the_interface": [{"defect": "Pt on a site", "searched": {"PET-MAD": {"starts": 20, "forms": 5}, "r²SCAN": {"forms": 2}}, "forms": [{"form": "A", "Pt": {"height_A": -1.04, "neighbours_A": {"Cu": [2.44, 2.58, 2.6, 2.6, 2.62, 2.64, 2.65, 2.75, 2.76], "Ta": [2.53, 2.95, 2.98]}, "next_atom_beyond_those_A": 3.47, "Voronoi_volume_A3": 13.4, "from_the_nearest_Cu_site_A": 0.19, "Bader_charge_e": -1.06}, "over_the_lowest_form_eV": {"r²SCAN": 0.0}}], "lowest_form_over_the_lowest_state_of_Pt_here_eV": {"r²SCAN": 0.0, "PBEsol": 0.0, "RPBE": 0.0}}, {"defect": "Pt in place of Cu, with one Cu vacancy", "searched": {"PET-MAD": {"starts": 96, "forms": 64, "paths": 106}, "r²SCAN": {"forms": 11, "paths": 7, "further_tops_looked_at": 2}}, "forms": [{"form": "A", "Pt": {"height_A": -0.94, "neighbours_A": {"Cu": [2.52, 2.54, 2.55, 2.71, 2.74, 3.01, 3.02, 3.09, 3.15], "Ta": [2.59, 2.74, 2.79]}, "next_atom_beyond_those_A": 3.26, "Voronoi_volume_A3": 15.0, "from_the_nearest_Cu_site_A": 0.53, "Bader_charge_e": -1.02}, "emptiest_Cu_site_before_it_was_emptied": {"height_A": -1.12, "neighbours_A": {"Cu": [2.36, 2.36, 2.36, 2.57, 2.57, 2.57, 2.7, 2.7, 2.7], "Ta": [2.82, 2.82, 2.82]}, "next_atom_beyond_those_A": 3.6, "Voronoi_volume_A3": 12.3}, "nearest_atom_to_that_site_now_A": 1.78, "Pt_to_that_A": 1.88, "over_the_lowest_form_eV": {"r²SCAN": 0.0}}, {"form": "B", "Pt": {"height_A": -0.98, "neighbours_A": {"Cu": [2.53, 2.57, 2.61, 2.66, 2.67, 2.7, 2.8, 2.88, 2.91], "Ta": [2.58, 2.77, 2.88]}, "next_atom_beyond_those_A": 3.36, "Voronoi_volume_A3": 14.1, "from_the_nearest_Cu_site_A": 0.44, "Bader_charge_e": -1.04}, "emptiest_Cu_site_before_it_was_emptied": {"height_A": -1.16, "neighbours_A": {"Cu": [2.36, 2.48, 2.54, 2.54, 2.54, 2.55, 2.55, 2.61, 2.7], "Ta": [2.54]}, "next_atom_beyond_those_A": 3.12, "Voronoi_volume_A3": 12.6}, "nearest_atom_to_that_site_now_A": 1.26, "Pt_to_that_A": 3.7, "host_atoms_well_off_their_sites": 1, "over_the_lowest_form_eV": {"r²SCAN": 0.03}}, {"form": "C", "Pt": {"height_A": -1.06, "neighbours_A": {"Cu": [2.47, 2.49, 2.59, 2.61, 2.62, 2.77, 2.9, 2.9, 3.17], "Ta": [2.55, 2.76, 3.14]}, "next_atom_beyond_those_A": 3.58, "Voronoi_volume_A3": 14.2, "from_the_nearest_Cu_site_A": 0.44, "Bader_charge_e": -1.03}, "emptiest_Cu_site_before_it_was_emptied": {"height_A": -1.12, "neighbours_A": {"Cu": [2.36, 2.36, 2.36, 2.57, 2.57, 2.57, 2.7, 2.7, 2.7], "Ta": [2.82, 2.82, 2.82]}, "next_atom_beyond_those_A": 3.6, "Voronoi_volume_A3": 12.3}, "nearest_atom_to_that_site_now_A": 1.46, "Pt_to_that_A": 3.99, "host_atoms_well_off_their_sites": 3, "over_the_lowest_form_eV": {"r²SCAN": 0.18}}, {"form": "D", "Pt": {"height_A": -1.06, "neighbours_A": {"Cu": [2.45, 2.54, 2.58, 2.67, 2.73, 2.75, 2.76, 2.77, 2.94], "Ta": [2.5, 2.99, 3.02]}, "next_atom_beyond_those_A": 3.3, "Voronoi_volume_A3": 13.9, "from_the_nearest_Cu_site_A": 0.12, "Bader_charge_e": -1.0}, "emptiest_Cu_site_before_it_was_emptied": {"height_A": -1.16, "neighbours_A": {"Cu": [2.36, 2.48, 2.54, 2.54, 2.54, 2.55, 2.55, 2.61, 2.7], "Ta": [2.54]}, "next_atom_beyond_those_A": 3.12, "Voronoi_volume_A3": 12.6}, "nearest_atom_to_that_site_now_A": 1.3, "Pt_to_that_A": 4.99, "host_atoms_well_off_their_sites": 1, "over_the_lowest_form_eV": {"r²SCAN": 0.34}}], "lowest_form_over_the_lowest_state_of_Pt_here_eV": {"r²SCAN": 0.51, "PBEsol": 0.58, "RPBE": 0.45}, "main_hops": [{"hop": 1, "between_forms": ["one that isn't listed", "one that isn't listed"], "atoms_that_move_A": [["Cu", 1.86], ["Cu", 1.78], ["Cu", 1.14], ["Cu", 1.04], ["Cu", 1.0], ["Pt", 0.85]], "Pt_at_the_top": {"height_A": -1.1, "neighbours_A": {"Cu": [2.43, 2.49, 2.52, 2.55, 2.63, 2.67, 2.67, 2.78], "Ta": [2.63, 2.78]}, "next_atom_beyond_those_A": 3.15, "Voronoi_volume_A3": 13.8, "Bader_charge_e": -1.0}, "top_over_the_lowest_form_eV": {"r²SCAN": 0.85}}, {"hop": 2, "between_forms": ["D", "C"], "atoms_that_move_A": [["Pt", 2.12], ["Cu", 2.05], ["Cu", 1.62], ["Cu", 1.06], ["Cu", 0.85], ["Cu", 0.85]], "Pt_at_the_top": {"height_A": -1.17, "neighbours_A": {"Ta": [2.48], "Cu": [2.49, 2.52, 2.53, 2.57, 2.62, 2.65, 2.77, 2.79, 2.92]}, "next_atom_beyond_those_A": 3.16, "Voronoi_volume_A3": 13.7, "Bader_charge_e": -0.9}, "top_over_its_two_ends_eV": {"r²SCAN": [0.55, 0.72]}, "top_over_the_lowest_form_eV": {"r²SCAN": 0.89}}], "lowest_route_along_[-101]": {"highest_hop": 2, "migration_barrier_eV": {"r²SCAN": 0.89, "PBEsol": 0.93, "RPBE": 0.8}}, "lowest_route_along_[1-21]": {"highest_hop": 2, "migration_barrier_eV": {"r²SCAN": 0.89, "PBEsol": 0.93, "RPBE": 0.8}}}, {"defect": "Pt as an interstitial, or on a site beside an interstitial Cu atom", "not_calculated": "The learned potential put this defect's forms, and any routes that it found, over 1 eV above another's."}], "result": {"in the perfect crystal": {"carried_in_r²SCAN_by": "Pt in place of Cu, with one Cu vacancy", "activation_energy_eV": {"r²SCAN": 2.31, "PBEsol": 2.43, "RPBE": 2.05}}, "along [-101]": {"carried_in_r²SCAN_by": "Pt in place of Cu, with one Cu vacancy", "activation_energy_eV": {"r²SCAN": 1.4, "PBEsol": 1.52, "RPBE": 1.25}}, "along [1-21]": {"carried_in_r²SCAN_by": "Pt in place of Cu, with one Cu vacancy", "activation_energy_eV": {"r²SCAN": 1.4, "PBEsol": 1.52, "RPBE": 1.25}}, "segregation_energy_eV_negative_if_bound": {"r²SCAN": -0.39, "PBEsol": -0.43, "RPBE": -0.44}, "easiest_top_over_the_lowest_state_in_the_perfect_crystal_eV": {"r²SCAN": 1.01, "PBEsol": 1.09, "RPBE": 0.8}, "easiest_direction_less_the_perfect_crystal_eV": {"r²SCAN": -0.91, "PBEsol": -0.91, "RPBE": -0.8}, "agreement": "The methods agree on the sign. In r²SCAN, PBEsol and RPBE the activation energy is lower along the interface. They span 0.11 eV, or 12% of the largest.", "with_the_segregation_energy_counted": {"about": "That difference plus the segregation energy is the change in the activation energy of the flux of Pt, while it's dilute and in equilibrium with the perfect crystal. A strongly bound one soon fills its sites, and then gains less.", "easiest_direction_less_the_perfect_crystal_eV": {"r²SCAN": -1.3, "PBEsol": -1.34, "RPBE": -1.25}, "agreement": "The methods agree on the sign. In r²SCAN, PBEsol and RPBE that flux has a lower activation energy along the interface. They span 0.09 eV, or 7% of the largest."}, "log10_rates": {"about": "The common logarithm of (kT/h) exp(−E/kT), per second, with that activation energy as E. The prefactor is assumed, and entropies and correlation are left out, so it may be off by a few powers of ten.", "at_100_C": {"easiest direction": {"r²SCAN": -6.0, "PBEsol": -7.6, "RPBE": -4.0, "spread": 3.6}, "perfect crystal": {"r²SCAN": -18.3, "PBEsol": -19.9, "RPBE": -14.8, "spread": 5.1}}, "at_400_C": {"easiest direction": {"r²SCAN": 2.7, "PBEsol": 1.8, "RPBE": 3.8, "spread": 2.0}, "perfect crystal": {"r²SCAN": -4.1, "PBEsol": -5.0, "RPBE": -2.2, "spread": 2.8}}}}, "structures": {"of": "Pt in place of Cu, with one Cu vacancy, at the interface, relaxed in r²SCAN", "cell_A": [[7.5849, 4.3791, 0.0], [-7.5849, 4.3791, 0.0], [0.0, 0.0, 25.7241]], "interface_at_z_A": 12.86, "symbols": "N N N Ta Ta Ta N N N Ta Ta Ta N N N Ta Ta Ta Cu Cu Cu Cu Cu Cu Cu Cu Cu Cu Cu Cu Ta Ta Ta N N N Ta Ta Ta N N N Ta Ta Ta Ta Ta Ta N N N Ta Ta Ta N N N Ta Ta Ta Ta Ta Ta N N N Ta Ta Ta N N N Ta Ta Ta Cu Cu Cu Cu Cu Cu Cu Cu Cu Cu Cu Cu Cu Cu Cu Cu Cu Cu Cu Cu Cu Cu Cu Cu Cu Cu Cu Cu Cu Cu Cu Cu Cu Cu Cu Cu Cu Cu Cu Cu Cu Cu Cu Cu Cu Cu Cu Cu Cu Cu Cu Cu Cu Cu Cu Cu Cu Cu Cu Cu Cu Cu Cu Cu Cu Cu Cu Cu Cu Cu Pt", "lowest_form_A": [[2.48, 4.38, 21.23], [2.49, 1.46, 21.23], [-0.05, 2.93, 21.23], [1.62, 0.02, 22.7], [4.19, 1.46, 22.7], [1.63, 2.9, 22.7], [-0.05, 8.76, 21.23], [-0.04, 5.84, 21.23], [-2.58, 7.31, 21.23], [-0.9, 4.4, 22.7], [1.66, 5.84, 22.7], [-0.9, 7.28, 22.7], [5.01, 8.76, 21.23], [5.01, 5.84, 21.23], [2.48, 7.31, 21.23], [4.15, 4.4, 22.7], [6.72, 5.84, 22.7], [4.15, 7.28, 22.7], [0.8, 1.46, 24.98], [-0.38, 3.5, 25.01], [2.15, 3.8, 25.01], [3.15, 1.46, 25.01], [-1.73, 5.84, 24.98], [-2.91, 7.88, 25.01], [-0.38, 8.18, 25.01], [0.62, 5.84, 25.01], [3.32, 5.84, 24.98], [2.14, 7.88, 25.01], [4.68, 8.18, 25.01], [5.68, 5.84, 25.01], [1.62, 0.01, 13.98], [4.19, 1.46, 14.01], [1.61, 2.88, 13.99], [2.47, 4.38, 15.48], [2.48, 1.46, 15.47], [-0.05, 2.92, 15.47], [1.64, 0.0, 16.9], [4.16, 1.46, 16.91], [1.64, 2.92, 16.9], [5.01, 0.0, 18.36], [2.48, 1.46, 18.35], [-0.05, 2.92, 18.35], [1.64, 0.0, 19.8], [4.16, 1.46, 19.8], [1.64, 2.92, 19.8], [-0.91, 4.4, 14.02], [1.65, 5.85, 14.03], [-0.91, 7.28, 14.02], [-0.06, 8.76, 15.46], [-0.04, 5.84, 15.49], [-2.58, 7.3, 15.49], [-0.89, 4.38, 16.91], [1.64, 5.84, 16.91], [-0.89, 7.3, 16.91], [2.48, 4.38, 18.36], [-0.05, 5.84, 18.36], [-2.58, 7.3, 18.36], [-0.89, 4.38, 19.8], [1.64, 5.84, 19.8], [-0.89, 7.3, 19.8], [4.16, 4.39, 14.04], [6.7, 5.84, 13.97], [4.16, 7.29, 14.04], [5.0, 8.76, 15.49], [5.01, 5.84, 15.48], [2.47, 7.3, 15.49], [4.16, 4.38, 16.91], [6.69, 5.84, 16.9], [4.16, 7.3, 16.91], [7.54, 4.38, 18.35], [5.01, 5.84, 18.36], [2.48, 7.3, 18.36], [4.17, 4.38, 19.8], [6.69, 5.84, 19.8], [4.17, 7.3, 19.8], [2.04, 0.71, 1.38], [0.84, 2.92, 1.37], [3.33, 2.93, 1.36], [4.58, 0.78, 1.37], [3.34, 0.01, 3.44], [2.08, 2.19, 3.44], [-0.45, 2.21, 3.44], [0.8, 0.01, 3.45], [0.82, 1.48, 5.52], [-0.45, 3.67, 5.51], [2.08, 3.66, 5.51], [3.35, 1.48, 5.5], [2.1, 0.76, 7.6], [0.81, 2.95, 7.59], [3.35, 2.94, 7.56], [4.62, 0.74, 7.57], [3.37, -0.01, 9.66], [2.07, 2.27, 9.65], [-0.45, 2.17, 9.67], [0.9, 0.02, 9.69], [3.19, 1.36, 11.69], [0.87, 1.53, 11.73], [-0.29, 3.56, 11.71], [-0.48, 5.09, 1.37], [-1.68, 7.3, 1.37], [0.8, 7.31, 1.36], [2.06, 5.16, 1.37], [0.81, 4.39, 3.44], [-0.45, 6.58, 3.44], [-2.98, 6.59, 3.44], [-1.73, 4.39, 3.44], [-1.71, 5.86, 5.5], [-2.98, 8.05, 5.5], [-0.45, 8.04, 5.51], [0.82, 5.86, 5.51], [-0.43, 5.14, 7.57], [-1.72, 7.33, 7.57], [0.83, 7.33, 7.58], [2.1, 5.12, 7.58], [0.84, 4.43, 9.67], [-0.48, 6.66, 9.62], [-2.99, 6.54, 9.62], [-1.64, 4.4, 9.62], [-0.4, 8.33, 11.75], [0.6, 6.04, 11.71], [-1.68, 5.82, 11.73], [-2.84, 7.78, 11.74], [4.57, 5.09, 1.37], [3.37, 7.3, 1.37], [5.86, 7.3, 1.37], [7.11, 5.15, 1.37], [5.87, 4.39, 3.44], [4.61, 6.57, 3.44], [2.08, 6.59, 3.44], [3.33, 4.39, 3.44], [3.35, 5.85, 5.51], [2.08, 8.05, 5.52], [4.61, 8.04, 5.51], [5.88, 5.85, 5.51], [4.63, 5.14, 7.57], [3.35, 7.32, 7.57], [5.89, 7.32, 7.58], [7.16, 5.12, 7.6], [5.87, 4.43, 9.68], [4.6, 6.63, 9.64], [2.08, 6.55, 9.64], [3.43, 4.41, 9.62], [4.82, 8.18, 11.73], [5.1, 5.77, 11.86], [2.5, 7.54, 11.84], [2.35, 4.24, 11.92]], "top_of_the_easiest_route_A": [[2.48, 4.38, 21.23], [2.49, 1.46, 21.23], [-0.05, 2.93, 21.23], [1.62, 0.02, 22.7], [4.19, 1.46, 22.7], [1.63, 2.9, 22.7], [-0.05, 8.76, 21.23], [-0.04, 5.84, 21.23], [-2.58, 7.31, 21.23], [-0.9, 4.4, 22.7], [1.66, 5.84, 22.7], [-0.9, 7.28, 22.7], [5.01, 8.76, 21.23], [5.01, 5.84, 21.23], [2.48, 7.31, 21.23], [4.15, 4.4, 22.7], [6.72, 5.84, 22.7], [4.15, 7.28, 22.7], [0.8, 1.46, 24.98], [-0.38, 3.5, 25.01], [2.15, 3.8, 25.01], [3.15, 1.46, 25.01], [-1.73, 5.84, 24.98], [-2.91, 7.88, 25.01], [-0.38, 8.18, 25.01], [0.62, 5.84, 25.01], [3.32, 5.84, 24.98], [2.14, 7.88, 25.01], [4.68, 8.18, 25.01], [5.68, 5.84, 25.01], [1.68, 0.05, 14.06], [4.22, 1.5, 14.05], [1.75, 2.92, 14.04], [2.52, 4.41, 15.5], [2.53, 1.47, 15.52], [0.0, 2.95, 15.48], [1.67, 0.02, 16.92], [4.2, 1.48, 16.92], [1.67, 2.94, 16.92], [5.03, 0.01, 18.35], [2.5, 1.48, 18.36], [-0.03, 2.94, 18.36], [1.65, 0.01, 19.81], [4.18, 1.47, 19.81], [1.65, 2.93, 19.81], [-0.83, 4.43, 14.0], [1.67, 5.87, 14.03], [-0.84, 7.33, 14.0], [-0.02, 8.79, 15.49], [-0.01, 5.87, 15.49], [-2.53, 7.33, 15.5], [-0.86, 4.4, 16.9], [1.67, 5.86, 16.91], [-0.86, 7.32, 16.91], [2.5, 4.4, 18.36], [-0.03, 5.85, 18.36], [-2.55, 7.32, 18.36], [-0.88, 4.39, 19.8], [1.65, 5.85, 19.81], [-0.88, 7.31, 19.81], [4.22, 4.43, 14.04], [6.74, 5.9, 14.01], [4.2, 7.33, 13.9], [5.05, 8.78, 15.46], [5.04, 5.88, 15.46], [2.52, 7.33, 15.47], [4.2, 4.4, 16.92], [6.72, 5.86, 16.91], [4.2, 7.32, 16.88], [7.56, 4.39, 18.36], [5.03, 5.86, 18.35], [2.5, 7.31, 18.36], [4.18, 4.39, 19.81], [6.7, 5.85, 19.8], [4.18, 7.31, 19.8], [1.93, 0.63, 1.36], [0.73, 2.84, 1.38], [3.22, 2.86, 1.36], [4.46, 0.7, 1.37], [3.13, -0.12, 3.45], [1.87, 2.06, 3.44], [-0.66, 2.06, 3.44], [0.6, -0.12, 3.44], [0.53, 1.27, 5.51], [-0.74, 3.46, 5.49], [1.78, 3.48, 5.49], [3.05, 1.29, 5.51], [1.72, 0.49, 7.59], [0.45, 2.67, 7.56], [2.97, 2.7, 7.58], [4.22, 0.51, 7.58], [2.92, -0.28, 9.73], [1.63, 1.86, 9.66], [-0.88, 1.88, 9.71], [0.41, -0.34, 9.64], [2.76, 1.11, 11.84], [0.3, 0.86, 11.78], [-1.42, 3.16, 11.76], [-0.6, 5.01, 1.36], [-1.8, 7.22, 1.38], [0.69, 7.24, 1.36], [1.94, 5.08, 1.37], [0.6, 4.26, 3.42], [-0.66, 6.44, 3.43], [-3.19, 6.46, 3.43], [-1.93, 4.25, 3.43], [-2.02, 5.67, 5.47], [-3.28, 7.87, 5.5], [-0.74, 7.85, 5.5], [0.52, 5.66, 5.48], [-0.85, 4.89, 7.49], [-2.1, 7.08, 7.54], [0.44, 7.05, 7.56], [1.7, 4.89, 7.55], [0.28, 4.16, 9.48], [-0.93, 6.28, 9.57], [-3.43, 6.27, 9.65], [-2.18, 4.1, 9.6], [-1.13, 7.7, 11.52], [0.19, 5.71, 11.79], [-2.26, 5.41, 11.74], [-3.58, 7.55, 11.76], [4.46, 5.02, 1.36], [3.26, 7.22, 1.38], [5.75, 7.23, 1.36], [7.0, 5.08, 1.37], [5.66, 4.26, 3.44], [4.41, 6.44, 3.45], [1.87, 6.46, 3.44], [3.12, 4.26, 3.43], [3.05, 5.68, 5.51], [1.8, 7.85, 5.52], [4.32, 7.85, 5.53], [5.58, 5.66, 5.53], [4.21, 4.9, 7.58], [2.98, 7.07, 7.63], [5.51, 7.05, 7.61], [6.78, 4.87, 7.59], [5.36, 4.14, 9.57], [4.16, 6.31, 9.76], [1.64, 6.26, 9.67], [2.85, 4.07, 9.66], [5.26, 5.39, 11.81], [2.84, 5.34, 11.78], [1.85, 7.55, 11.8], [1.09, 3.35, 11.69]]}, "notes_on_the_results": {"doubts": ["For Pt in place of Cu, with one Cu vacancy, at the interface: at its highest point in either direction the two sides have sheared by 0.6 Å, which one defect couldn't do to a wide interface, so that barrier may depend on the cell's width.", "For Pt in place of Cu, with one Cu vacancy, at the interface: its highest hop along [-101] moves 6 atoms at once, by 8.6 Å in all, in a cell only 8.8 Å wide, so its barrier may depend on that width.", "For Pt in place of Cu, with one Cu vacancy, at the interface: its highest hop along [1-21] moves 6 atoms at once, by 8.6 Å in all, in a cell only 8.8 Å wide, so its barrier may depend on that width."]}, "run_times": ["search for forms and paths on the learned potential PET-MAD, 15 runs (107 to 147 atoms): 2 to 2,982 s each on 8 vCPUs (AMD EPYC, Intel Xeon).", "search for forms and paths on the learned potential PET-MAD, 2 runs (146 to 148 atoms): 1,359 to 2,412 s each on 16 vCPUs (AMD EPYC).", "force constants on the learned potential PET-MAD, from which DFT's optimiser starts, 9 runs (146 to 147 atoms): 48 to 211 s each on 8 vCPUs (AMD EPYC, Intel Xeon).", "r²SCAN relaxations of forms, paths and saddles in the DFT code, 11 runs (146 to 147 atoms): 15 to 119 s each on one H100.", "r²SCAN single point, with a search for lower electronic states, in the DFT code, 9 runs (107 to 147 atoms): 39 to 74 s each on one H100.", "PBEsol stresses of the perfect crystal, for its lattice, in the DFT code (1 atoms): 4 s on 16 vCPUs (AMD EPYC).", "PBEsol single point, with a search for lower electronic states, in the DFT code, 10 runs (107 to 147 atoms): 22 to 37 s each on one H100.", "RPBE stresses of the perfect crystal, for its lattice, in the DFT code (1 atoms): 5 s on 16 vCPUs (AMD EPYC).", "RPBE single point, with a search for lower electronic states, in the DFT code, 10 runs (107 to 147 atoms): 24 to 40 s each on one H100.", "PBEsol single point, with a search for lower electronic states, in the DFT code (147 atoms): 34 s on one H200.", "RPBE single point, with a search for lower electronic states, in the DFT code (147 atoms): 35 s on one H200.", "r²SCAN relaxations of forms, paths and saddles in the DFT code, 5 runs (107 to 108 atoms): 141 to 454 s each on 8 vCPUs (AMD EPYC).", "r²SCAN single point, with a search for lower electronic states, in the DFT code, 5 runs (107 to 108 atoms): 41 to 53 s each on one H200.", "r²SCAN single point, with a search for lower electronic states, in the DFT code (108 atoms): 474 s on 16 vCPUs (AMD EPYC)."]}